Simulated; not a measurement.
{"formula": "Zr2(PO4)2(SeO4)", "space_group": "Cc", "property": "orbital make-up of the electronic states", "method": {"name": "r²SCAN, with Löwdin's projections of the states", "program": "our DFT code", "known_error": "In our tests on 61 crystals, our DFT code and VASP agreed within 0.05 eV on a centre and 1 point on a share nine times in ten, but another choice of orbitals often changes a share by 10 to 60% of itself, and typically moves a centre by 0.1 eV, or by 0.3 for an early metal's d and 0.7 for a metal's p."}, "notes": ["Our DFT code projects the states on free atoms' orbitals, made orthogonal by Löwdin's method, and our own script averages over energy, so counts and shares are approximate.", "A shell's centre is the mean energy of the middle 80% of its filled states, over all its element's atoms, and its marks are the means around their 10% and 90% points. Its count includes its share of the bonds, so a formally empty shell has one too.", "What a shell has below the lowest energy that is counted, as in the 2s bands of N, O and F, is left out, so its count can be short.", "Energies are from the valence-band top, and states are counted down to −12 eV. A shell may have gaps between its marks, so its centre is a mean and needn't be a level. Weight in a distant band can pull a mark far out, and the centre too.", "The shares of the highest filled and the lowest empty state are means over any states that are degenerate with them. Those within 0.3 eV can differ, since a flatter band nearby can outweigh that state.", "These states are calculated without spin–orbit coupling, which would split Se 4p.", "The remaining notes are on the crystal's structure and ground state.", "The gap in r²SCAN is typically 20 to 30% too narrow, by our tests."], "caution": "Some of these results are doubtful; see the notes after them.", "structure": {"cell": {"a": 15.538, "b": 9.019, "c": 9.275, "beta": 124.07}, "sites": [["Zr", "4a", 0, 0.2306, 0], ["Zr", "4a", 0.2155, 0.2543, 0.6441], ["P", "4a", 0.1124, 0.0274, 0.8272], ["P", "4a", 0.2472, 0.3933, 0.3257], ["Se", "4a", 0.4588, 0.0964, 0.8075], ["O", "4a", 0.0332, 0.068, 0.1702], ["O", "4a", 0.0485, 0.1234, 0.8715], ["O", "4a", 0.0617, 0.3231, 0.4692], ["O", "4a", 0.1473, 0.3209, 0.1747], ["O", "4a", 0.1702, 0.1279, 0.7764], ["O", "4a", 0.1859, 0.072, 0.4809], ["O", "4a", 0.2422, 0.4389, 0.7904], ["O", "4a", 0.2549, 0.368, 0.4967], ["O", "4a", 0.3447, 0.3296, 0.3446], ["O", "4a", 0.3646, 0.1668, 0.8156], ["O", "4a", 0.463, 0.0821, 0.3317], ["O", "4a", 0.4433, 0.127, 0.6218]], "relaxed_in": "r²SCAN", "starting_structure": "a guess, made by putting other elements into another crystal's structure, and relaxing or resizing it with learned potentials"}, "values": {"filled_shells": {"Zr 4d": {"electrons_per_atom": 1.7, "centre_eV": -3.97, "lower_mark_eV": -7.6, "upper_mark_eV": -1.2}, "P 3p": {"electrons_per_atom": 1.0, "centre_eV": -4.88, "lower_mark_eV": -5.9, "upper_mark_eV": -2.2}, "Se 4p": {"electrons_per_atom": 1.3, "centre_eV": -6.5, "lower_mark_eV": -7.1, "upper_mark_eV": -4.0}, "O 2p": {"electrons_per_atom": 4.9, "centre_eV": -2.77, "lower_mark_eV": -6.4, "upper_mark_eV": -0.5}}, "shares_within_0.3_eV_of_the_valence_band_top_percent": {"O 2p": 98, "Zr 4d": 1, "the rest": 1}, "shares_within_0.3_eV_of_the_conduction_band_bottom_percent": {"O 2p": 30, "Zr 4d": 28, "P 3p": 1, "the rest": 41}, "shares_of_the_highest_filled_state_percent": {"O 2p": 99, "the rest": 1}, "shares_of_the_lowest_empty_state_percent": {"Zr 4d": 31, "O 2p": 28, "P 3p": 1, "Se 4p": 1, "the rest": 40}}, "ground_state": {"method": "r²SCAN", "program": "our DFT code", "energy_above_hull_meV_per_atom": 0, "magnetic_order": "none"}, "notes_on_the_results": {"notes": ["The rest of the states lies in shells that aren't named, such as most elements' outer s, or in no orbital, as between the atoms. At the conduction-band bottom it is so large that the named shells are a poor description. Most metals' empty p shells aren't projected on, so their neighbours' counts and shares take in part of that weight."]}, "run_times": {"this_property": ["Our DFT code, r²SCAN single point with density of states (34 atoms, 4×4×4 k-mesh, 9×9×9 k-mesh for the density of states): 9.0 min on 16 vCPUs (AMD EPYC)."]}}